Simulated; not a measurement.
{"series": "Solutes and the host's own atoms diffusing along the Σ9 (114)[1-10] symmetric tilt boundary of Ta (bcc)", "what_changes": "the moving element", "about": "These values are gathered from the members' own records, and the series may have further members that aren't given here. A pair of members is compared in the methods that have both. The methods disagree on it if two put it in opposite orders, each by more than any stated margin, and it's otherwise too close to tell if one is within that margin. Signs are counted likewise. A percentage is null where the mean size is within the margin. Agreement between methods doesn't show that they're right.", "quantities": [{"quantity": "activation energy in the easiest direction, in eV"}, {"quantity": "segregation energy of the lowest state, in eV (negative where it's bound)", "methods_and_checks": ["r²SCAN forms and saddles in the DFT code, from a learned potential's search, with the other methods as single points on those structures, scaled to their own lattices. They're at 0 K, with one defect in a small periodic cell. Each activation energy counts from the lowest state in its own cell, so a boundary that binds the mover can have a higher one than the crystal and still carry more. H, B, C, N and O were made to travel only as interstitials. This sort missed its lab check, of activation energies in metals. Differences between guests in one metal were off by 0.41 eV, or 148% of their measured size. Differences between metals' self-diffusion were off by 0.50 eV, or 54% of their measured size. Most guests' measurements are of the triple product, which includes segregation, and were compared with the route's top over the guest in the perfect crystal. The median of three of our higher-energy boundaries stood for a polycrystal. Each was taken in its easiest direction, though a real polycrystal needs the harder ones too."], "members": [{"member": "N", "r²SCAN": -0.5, "PBEsol": -0.56, "RPBE": -0.49}, {"member": "O", "r²SCAN": -0.35, "PBEsol": -0.35, "RPBE": -0.35}, {"member": "Cu", "note": "For Cu as an interstitial, or on a site beside an interstitial Ta atom, at the boundary: in this narrow cell it can travel through its periodic image, by a closed row of displaced atoms or by leaving a part of itself behind, which is no lone defect's route. Such forms, and the hops whose proposed paths do so, were set aside. For Cu as an interstitial, or on a site beside an interstitial Ta atom, at the boundary: its highest hop along [1-10] moves 5 atoms at once, by 8.4 Å in all, in a cell only 8.6 Å wide, so its barrier may depend on that width.", "r²SCAN": -0.76, "PBEsol": -0.8, "RPBE": -0.71}], "agreement": {"margin": 0.05, "all methods": {"on_each_member's_sign": {"agree": 3, "disagree": 0}, "on_each_pair's_order": {"agree": 3, "disagree": 0}}, "PBEsol against r²SCAN": {"on_each_member's_sign": {"agree": 3, "disagree": 0}, "on_each_pair's_order": {"agree": 3, "disagree": 0}, "mean_difference": -0.0333, "mean_absolute_difference_as_percent_of_the_mean_size": 6.2, "mean_absolute_difference_in_changes_between_members_as_percent_of_their_mean_size": 14.6}, "RPBE against r²SCAN": {"on_each_member's_sign": {"agree": 3, "disagree": 0}, "on_each_pair's_order": {"agree": 3, "disagree": 0}, "mean_difference": 0.02, "mean_absolute_difference_as_percent_of_the_mean_size": 3.7, "mean_absolute_difference_in_changes_between_members_as_percent_of_their_mean_size": 12.2}}}, {"quantity": "activation energy in the easiest direction less the perfect crystal's, in eV"}, {"quantity": "activation energy of that mover's dilute flux in the easiest direction less the perfect crystal's, in eV (with the segregation energy counted)"}]}